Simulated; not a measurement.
{"formula": "Zr5TiRh6", "space_group": "C2/m", "property": "Bader charges", "method": {"name": "r²SCAN, with Bader's analysis of the density", "program": "our DFT code", "known_error": "In our tests on over 100 crystals, our DFT code's and VASP's mean charges of an element differed by 0.01 e in the median, and by about 0.3 e at most, in perchlorates, where our DFT code's match a calculation with all the electrons."}, "notes": ["Sites are numbered by element in the order of the structure's list, and are given only where an element's atoms differ by 0.05 e or more.", "A Bader charge is not an oxidation state: in a salt it's usually smaller, and in an alloy it also counts how the atoms share the space.", "Our own script averages the atoms' charges, and gives any maximum of the density on a bond between two like atoms of a non-metal or metalloid to those atoms.", "Electrons between the atoms, as in an electride, count as an atom's unless the density has a maximum there."], "values": {"mean_charges_e": {"Zr": 1.61, "Ti": 1.48, "Rh": -1.59}, "charges_of_unlike_sites_e": {"Rh1": -1.72, "Rh2": -1.74, "Rh3": -1.3}, "mean_basin_volumes_Å3": {"Zr": 13.7, "Ti": 9.4, "Rh": 22.0}}, "structure": {"cell": {"a": 15.313, "b": 4.324, "c": 6.497, "beta": 102.24}, "sites": [["Zr", "2a", 0, 0, 0], ["Zr", "4i", 0.324, 0, 0.9116], ["Zr", "4i", 0.3268, 0, 0.4137], ["Ti", "2c", 0, 0, 0.5], ["Rh", "4i", 0.141, 0, 0.3253], ["Rh", "4i", 0.1414, 0, 0.816], ["Rh", "4i", 0.4997, 0, 0.2651]], "relaxed_in": "r²SCAN", "starting_structure": "a guess, made by putting other elements into another crystal's structure, and relaxing or resizing it with learned potentials"}, "ground_state": {"method": "r²SCAN", "program": "our DFT code", "energy_above_hull_meV_per_atom": 0, "magnetic_order": "none"}, "run_times": {"this_property": ["Our DFT code, r²SCAN single point with Bader charges (12 atoms, 540 k-points): 23 s on 16 vCPUs (AMD EPYC)."]}}